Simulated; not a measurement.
{"reaction": "Hf(N(CH3)2)3Cp + Al(CH3)3 → Hf(N(CH3)2)3(CH3) + Al(CH3)2Cp", "what": "Exchange of ligands in the gas: Cp on Hf changes places with CH3 on the Al of Al(CH3)3.", "abbreviations": {"Cp": "cyclopentadienyl, C5H5"}, "about": "One reaction of two uncharged molecules in the gas. The first is a precursor for atomic layer or chemical vapour deposition, a fragment of one or the product of its earlier exchanges, and the other a co-reactant, etchant, by-product or radical that it may meet. Such reactions run where doses overlap, and are only analogues of those on a surface. The reaction was listed by rule, so the same pair may react faster in another way, and its molecules may never have been made. Each is taken as a monomer, though some, such as BH3 and many of Al's, dimerise. Formulas show which atoms are joined, and no multiple bonds.", "method": {"program": "PySCF 2.15.1, in Gaussian basis sets with density fitting. Elements beyond Kr have scalar-relativistic core potentials, and lighter ones no relativity.", "search": "The learned potential OrbMol-v2 searched each molecule's shapes, conformers and spins. It sought the path from random guesses with the bonds half made, and by drawing the free molecules together, and followed each saddle down on both sides. Isomers of one complex are taken to interconvert freely.", "structures": "The lowest few forms of each molecule and the lowest path's saddles were relaxed in ωB97X-D3(BJ), in def2-TZVP with def2-SVP on C and H. So were that path's intermediates, and the reactants' complex and the deepest one where the potential binds them by over 34 kJ/mol, in one whole spin. That functional also gave the harmonic vibrations (by finite differences), the dipoles, the Mayer bond orders and the Hirshfeld charges, whose free atoms are spherical, spin-restricted Hartree–Fock ones.", "energies": "Single points on those structures in def2-TZVPD, with no counterpoise correction. ωB97M-V is the main method, and each molecule has the spin that is lowest in it. Open shells are unrestricted, and so is a singlet saddle, pair's complex or molecule with a partly filled d shell, where ωB97X-D3(BJ) finds that lower. Those states were tested for stability only in that functional, from which the others start. The d⁰ molecules of Cr, Ru and Os were tested too, unless a doubt says otherwise, but are taken as open shells only where all four functionals prefer that by 8 kJ/mol or more, since exact exchange favours it. Other singlet molecules are restricted and untested. r²SCAN has no exact exchange, and usually puts barriers too low. Spin–orbit coupling is left out, but for the levels of free O, OH and halogen atoms, which are from separate first-order PBE0 runs in our DFT code.", "thermal_terms": "Ideal gases at 1 bar, of rigid rotors with unscaled harmonic vibrations, each in one conformer. The entropy of modes under about 100 cm⁻¹ is damped by Grimme's formula. All the methods share these terms.", "rates": "Transition-state theory from the free reactants over each saddle, with Eckart's tunnelling. That is in series with their meeting, as hard spheres 5 Å across, and with the products' parting, by detailed balance with such a meeting (or for a single product, with its falling apart at kT/h). They're forward rates, in the limit of high pressure, with any complex in a steady state. An error of 10 kJ/mol changes one eightfold at 300 °C. The shared entropies' error can be tenfold too, and isn't in the spread."}, "known_errors": ["Against measurements on small molecules, ωB97M-V missed three of our five marks. Its reaction enthalpies are off by 7 kJ/mol on average (8%) in 27 cases with no transition metal, which passed, and by 20 (24%) in 14 with one, which missed. Its 16 rates of abstraction are off threefold on average, which passed. Its 12 other rates are off twentyfold, and their changes between like cases by 106%, which missed. The worst are its only two of transition metals: Ti(NMe2)4 with NH3 is ten million times too slow, for no known reason, and Fe(CO)4 with H2, which changes spin, 20,000 times too fast. Its 20 activation energies are off by 7 kJ/mol (42%), which missed. In that order CCSD(T), which lacks that Ti case, is off by 6%, 16%, elevenfold, eightfold and 21%. Four more cases have no calculated rate. Nearly all the rates are of silanes and germanes, and none is of Mo, W, Ru, Rh or Ir, nor of an exchange between centres, a silylation, an addition to an oxo or a transfer of O.", "In 47 random cases with a rate, most of them small, a separate search from other random starts gave one over ten times higher in 1 (2%), by 300,000 times, and over ten times lower in 2.", "DFT refines only the potential's lowest saddle for a stage, unless that fails. "], "molecules": {"Hf(N(CH3)2)3Cp": {"spin": "singlet", "reacting_bonds": ["Hf–C 2.51 Å, order 0.35; summed over that group's 5 donor atoms, 1.60"], "charges_e": ["Hf +0.63"], "dipole_D": 0.23, "symmetry_number": 1}, "Al(CH3)3": {"spin": "singlet", "reacting_bonds": ["Al–C 1.96 Å, order 1.05"], "dipole_D": 0.01, "symmetry_number": 6}, "Hf(N(CH3)2)3(CH3)": {"spin": "singlet", "reacting_bonds": ["Hf–C 2.26 Å, order 1.03"], "charges_e": ["Hf +0.68"], "dipole_D": 1.27, "symmetry_number": 3}, "Al(CH3)2Cp": {"spin": "singlet", "reacting_bonds": ["Al–C 2.26 Å, order 0.42; summed over that group's 5 donor atoms, 1.88"], "charges_e": ["Al +0.50"], "dipole_D": 0.93, "symmetry_number": 1}}, "reaction_enthalpy_at_298_K_kJ_mol": {"ωB97M-V": 99.3, "PW6B95-D3(BJ)": 94.7, "PBE0-D3(BJ)": 91.1, "r²SCAN-D4": 90.8, "range": "8.5 kJ/mol, 9% of their mean size", "signs": "agree"}, "of_which_zero_point_kJ_mol": -2.9, "reaction_entropy_at_298_K_J_mol_K": 19.0, "ωB97M-V_reaction_free_energy_at_1_bar_kJ_mol": {"100 °C": 92.3, "200 °C": 90.6, "300 °C": 88.9, "400 °C": 87.3}, "paths": [{"whole_spin": "singlet", "tries": 384, "path": "The lowest found. A lower one may exist.", "stages": [{"saddle_between": "the reactants' complex and the products' complex, by descents in DFT", "imaginary_mode_cm-1": "97i", "enthalpy_over_the_free_reactants_at_298_K_kJ_mol": {"ωB97M-V": 51.2, "PW6B95-D3(BJ)": 43.9, "PBE0-D3(BJ)": 60.7, "r²SCAN-D4": 63.6, "range": "19.7 kJ/mol, 36% of their mean size", "signs": "agree"}, "of_which_zero_point_kJ_mol": 18.3, "entropy_at_298_K_J_mol_K": -258.4, "parting": ["Hf–C 2.55 Å, order 0.32; summed over that group's 5 donor atoms, 1.48", "Al–C 2.60 Å, order 0.31"], "forming": ["Hf–C 2.34 Å, order 0.82", "Al–C 2.49 Å, order 0.21; summed over that group's 5 donor atoms, 0.24"], "other_bonds_between_the_two": ["N–Al 1.95 Å, order 0.66"], "charge_on_the_first_reactants_atoms_e": 0.16, "structure_Å": "Hf 0.00 0.00 0.00; C 2.12 -2.45 0.18; H 2.37 -3.02 1.10; H 1.36 -3.02 -0.37; H 3.04 -2.46 -0.44; N 1.69 -1.11 0.47; C 2.75 -0.37 1.12; H 2.52 0.70 1.19; H 3.70 -0.44 0.55; H 2.96 -0.75 2.14; C 2.28 0.90 -1.91; H 2.70 -0.03 -1.51; H 2.03 0.72 -2.98; H 3.09 1.67 -1.90; N 1.13 1.33 -1.14; C 0.62 2.56 -1.73; H 0.39 2.43 -2.81; H -0.31 2.89 -1.24; H 1.35 3.39 -1.65; C -1.11 -2.85 1.23; H -0.08 -3.17 1.44; H -1.74 -3.74 1.14; H -1.47 -2.28 2.09; N -1.17 -2.03 0.00; C -1.07 -2.96 -1.14; H -2.03 -3.50 -1.31; H -0.32 -3.74 -0.96; H -0.80 -2.44 -2.07; C -1.83 1.67 0.92; H -2.53 2.12 0.22; C -0.57 2.16 1.28; H -0.10 3.07 0.90; C 0.02 1.26 2.22; H 0.99 1.37 2.69; C -0.88 0.21 2.43; H -0.73 -0.63 3.11; C -2.03 0.43 1.61; H -2.99 -0.07 1.76; Al -2.86 -1.09 -0.17; C -1.28 -0.06 -1.95; H -0.41 -0.34 -2.58; H -2.10 -0.70 -2.33; H -1.55 0.97 -2.24; C -4.09 -2.41 0.68; H -5.14 -2.10 0.53; H -3.95 -2.53 1.77; H -4.00 -3.42 0.25; C -4.12 0.23 -0.93; H -4.81 0.56 -0.14; H -3.71 1.12 -1.44; H -4.75 -0.31 -1.67"}], "lowest_complexes_found": [{"what": "the reactants' complex", "enthalpy_over_the_free_reactants_at_298_K_kJ_mol": {"ωB97M-V": -101.2, "PW6B95-D3(BJ)": -102.6, "PBE0-D3(BJ)": -94.0, "r²SCAN-D4": -92.3, "range": "10.3 kJ/mol, 11% of their mean size", "signs": "agree"}, "entropy_at_298_K_J_mol_K": -229.3, "parting": ["Hf–C 2.50 Å, order 0.36; summed over that group's 5 donor atoms, 1.83", "Al–C 1.99 Å, order 1.01"], "forming": ["Hf–C 3.58 Å, order 0.11", "Al–C 3.69 Å, order 0.00"], "other_bonds_between_the_two": ["N–Al 2.03 Å, order 0.48"], "charge_on_the_first_reactants_atoms_e": 0.35}]}], "rates": {"°C": [100, 200, 300, 400], "log10_rate_constant_cm3_per_molecule_and_s": {"ωB97M-V": [-26.9, -25.0, -23.7, -22.7], "PW6B95-D3(BJ)": [-25.9, -24.2, -23.0, -22.1], "PBE0-D3(BJ)": [-28.2, -26.0, -24.5, -23.4], "r²SCAN-D4": [-28.6, -26.3, -24.8, -23.6], "range": [2.7, 2.1, 1.8, 1.5]}, "ωB97M-V_log10_chance_per_collision": [-17.3, -15.5, -14.2, -13.3], "ωB97M-V_limited_at_300_°C_by": "a saddle", "ωB97M-V_tunnelling_factor_at_the_highest_saddle": [1.0, 1.0, 1.0, 1.0]}, "run_times": ["search over shapes, conformers and spins, with the learned potential OrbMol-v2, 2 runs (32 to 38 atoms): 224 to 230 s each on 16 vCPUs (AMD EPYC).", "ωB97X-D3(BJ) relaxations and vibrations, and single points in four functionals, in PySCF, 2 runs (32 to 38 atoms): 2,440 to 7,710 s each on 16 vCPUs (AMD EPYC, Intel Xeon).", "search over shapes, conformers and spins, with the learned potential OrbMol-v2, 2 runs (13 to 19 atoms): 26 to 73 s each on 4 vCPUs (AMD EPYC).", "ωB97X-D3(BJ) relaxations and vibrations, and single points in four functionals, in PySCF (13 atoms): 320 s on 4 vCPUs (AMD EPYC).", "ωB97X-D3(BJ) relaxations and vibrations, and single points in four functionals, in PySCF (19 atoms): 802 s on 8 vCPUs (AMD EPYC).", "search for a reaction's path, with the learned potential OrbMol-v2 (51 atoms): 8,028 s on 16 vCPUs (AMD EPYC).", "ωB97X-D3(BJ) saddle search and vibrations, and single points in four functionals, in PySCF (51 atoms): 59,923 s on 32 vCPUs (AMD EPYC).", "ωB97X-D3(BJ) relaxation of a complex, its vibrations, and single points in four functionals, in PySCF (51 atoms): 19,925 s on 32 vCPUs (AMD EPYC).", "search for a reaction's path, with the learned potential OrbMol-v2 (51 atoms): 8,774 s on 32 vCPUs (AMD EPYC)."]}